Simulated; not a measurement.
{"material": "P6₃/mmc La(0001) on F-43m AlAs(110)", "family": "metals on semiconductors and insulators", "design": {"substrate": "AlAs", "film": "La", "fit": 1}, "method": "One abrupt interface between two stoichiometric slabs in vacuum, at 0 K, with the film strained to the substrate. Indices are on the axes of each space group's standard setting. Each crystal was relaxed beforehand in r²SCAN+rVV10 in VASP. The learned potential PET-MAD ranked its faces and endings, and with D3 chose the arrangement, and but for magnetic metals and some other magnets set the film's thinning and inner displacements and each slab's far face, which DFT holds as they are. r²SCAN+rVV10 in our DFT code (PAW, 480 eV, dipole correction) relaxed up to 6 Å on each side of the interface, and the same atoms of each slab alone, for up to three pairs of endings. The values are those of the pair with the highest work of separation less the cost of its two cuts, which is the potential's less what the bare slabs gain in DFT. Band edges are those of the unstrained bulk crystals in HSE06, plus any spin–orbit shift from r²SCAN in VASP, lined up by the atoms' potentials in each slab's middle, and followed to the interface along any field there.", "check_against_measurements": {"summary": "The barriers were compared with published measurements on 249 pairs, whatever face was measured and with a pair's two barriers related by its measured gap, and were 0.45 eV off for electrons and 0.53 for holes (root mean square), with the largest misses on wide gaps. Their differences between two substrates under one metal beat predicting none, though for electrons only narrowly without the gaps of over 5 eV, but those between two metals on one substrate didn't: they were 0.44 eV off against 0.38, though 70% of those measured at 0.2 eV or more had the right sign. The works were compared with those of 62 pairs, mostly from liquid drops on ceramics or glass and then raised by 28% (the median by which the solid metals' calculated surface energies exceed their liquids' measured surface tensions), and were 0.76 J/m² too high on average, most of all on nitrides, SiC and diamond, and their differences were worse than predicting none (1.04 against 0.54 J/m²). The dipole is unchecked. Where two metals' barriers were calculated to differ by 0.65 eV or more, the measured difference was typically a third of that, so a ranking of metals is the calculation's, and may not hold in real contacts. The 25 electron barriers that were calculated at 0.6 eV or less, with 1.5 eV or more for holes, were 0.5 eV too low on average. About a fifth of the library was added after this comparison: most of its magnets, ordered alloys and semimetals, every crystal of over 24 atoms, and those with Pr, Nd or a noble gas. Eleven electron barriers with those metals, seven of them Cr's, were then 0.77 eV off, or 0.43 without Cr on BN, which was 2.2 eV too low. Three more were stopped unfinished.", "properties": {"electron barrier": {"bar": "missed, with an error in a change of substrate of 0.63 eV, against a bar of 0.40 and 1.31 for predicting no change", "least_change_taken_as_resolved": "0.65 eV"}, "hole barrier": {"bar": "missed, with an error in a change of substrate of 0.80 eV, against a bar of 0.40 and 1.71 for predicting no change", "least_change_taken_as_resolved": "0.8 eV"}}, "failed": {"a barrier's change between two metals on one substrate": "an error of 0.44 eV, against a bar of 0.40 and 0.38 for predicting no change", "work of separation": "an error in a change of 1.04 J/m², against a bar of 0.45 and 0.54 for predicting no change"}}, "known_limit": "Against measurements of liquid metals on crystals with a gap, this method's works of separation did worse than predicting no change. They are those of ideal, clean faces, and can be many times the measured ones, above all on diamond, SiC and nitrides. Our DFT code often warns that a k-mesh, which is shifted off Γ, lacks the crystal's symmetry. For 107 bulk crystals with that warning, the HSE06 gaps were within 0.1 eV of VASP's. Its effect on the slabs is untested.", "warnings": ["Nothing tests how far the two crystals would react in time, or whether this interface could be grown. Other faces, endings or oxygen contents can give very different values."], "caution": "Some of these results are doubtful; see the notes after them.", "substrate": {"formula": "AlAs", "space_group": "F-43m", "lattice_lengths_A": [5.667, 5.667, 5.667], "face": "(110)", "cells_in_the_ending": 1, "outer_planes_before_relaxing": "AlAs, AlAs at 2.0 Å", "on_the_relaxed_bare_face": "each element's outermost atom lies at a depth of 0.0 Å for As and 0.7 Å for Al", "hse06_gap_eV": 1.98, "r2scan_rvv10_gap_without_spin_orbit_coupling_eV": 1.76, "spin_orbit_coupling_included": true, "bare_ionisation_energy_eV": 5.74, "bare_electron_affinity_eV": 3.76}, "film": {"formula": "La", "space_group": "P6_3/mmc", "lattice_lengths_A": [3.75, 3.75, 11.956], "face": "(0001)", "cells_in_the_ending": 1, "outer_planes_before_relaxing": "La, La at 3.0 Å", "note": "The lattice lengths are the unstrained crystal's, and the bare levels the strained film's.", "bare_work_function_eV": 3.42}, "fit": "13 cells of La(0001) on 7 of AlAs(110), with [5-4-10] along [1-11], in 159.0 Å² and 178 atoms; the film is strained by +1.7% and −1.3% in the plane and −0.1% along its normal", "values": {"electron_barrier_eV": 0.69, "hole_barrier_eV": 1.29, "work_of_separation_J_per_m2": 1.92, "shortest_distance_across_A": 2.99, "interface_dipole_eV": -1.04}, "standard_errors": {}, "definitions": {"electron_barrier_eV": "The substrate's conduction edge less the Fermi level.", "hole_barrier_eV": "The Fermi level less the substrate's valence edge.", "work_of_separation_J_per_m2": "The energy to part the interface into two relaxed slabs, with the film still strained.", "shortest_distance_across_A": "The shortest distance between an atom of the substrate and one of the film.", "interface_dipole_eV": "How far joining raises the film's levels against the substrate's, from where a common vacuum level puts them."}, "search": ["the learned potential PET-MAD, with D3's dispersion, relaxed 32 placings, and has a work of separation of 1.98 J/m² for this one", "AlAs ends, before relaxing and in one cell of its face, in AlAs, AlAs at 2.0 Å", "La ends, before relaxing and in one cell of its face, in La, La at 3.0 Å"], "other_endings": [], "bonding": "shortest distance across 2.99 Å (La–As, the film's atom first); contacts within 1.17 times their covalent radii and 0.7 Å of both atoms' shortest: La–As 13.8 per nm² at 2.99–3.50 Å, La–Al 16.4 per nm² at 3.11–3.64 Å", "structure": {"cell_A": [[-8.015, 5.667, 0.0], [-12.022, -11.334, 0.0], [0.0, 0.0, 40.32]], "symbols": "Al As Al As Al As Al As Al As Al As Al As Al As Al As Al As Al As Al As Al As Al As Al As Al As Al As Al As Al As Al As Al As Al As Al As Al As Al As Al As Al As Al As Al As Al As Al As Al As Al As Al As Al As Al As Al As Al As Al As Al As Al As Al As Al As Al As Al As Al As Al As Al As Al As Al As Al As Al As Al As Al As Al As Al As Al As Al As Al As Al As Al As Al As Al As La La La La La La La La La La La La La La La La La La La La La La La La La La La La La La La La La La La La La La La La La La La La La La La La La La La La", "substrate_atoms": 126, "positions_from_the_learned_potential_A": [[-16.03, -6.1, 7.24], [-14.03, -1.59, 6.56], [-14.02, -2.82, 8.69], [-16.03, -4.24, 8.8], [-16.03, -5.68, 10.8], [-14.02, -1.44, 10.76], [-14.03, -2.83, 12.78], [-16.03, -4.25, 12.78], [-16.03, -5.67, 14.79], [-14.03, -1.42, 14.79], [-14.03, -2.83, 16.79], [-16.03, -4.25, 16.79], [-16.02, -5.65, 18.81], [-14.07, -1.4, 18.76], [-14.05, -2.71, 20.8], [-16.04, -4.18, 20.85], [-16.08, -5.58, 22.9], [-14.08, -1.18, 22.75], [-12.03, -6.1, 7.24], [-10.02, -1.59, 6.56], [-10.02, -2.82, 8.69], [-12.02, -4.24, 8.8], [-12.02, -5.68, 10.8], [-10.02, -1.44, 10.76], [-10.02, -2.83, 12.78], [-12.02, -4.25, 12.78], [-12.02, -5.67, 14.79], [-10.02, -1.42, 14.79], [-10.02, -2.83, 16.79], [-12.02, -4.25, 16.79], [-12.06, -5.64, 18.81], [-10.02, -1.38, 18.74], [-10.05, -2.75, 20.73], [-12.06, -4.14, 20.79], [-12.07, -5.34, 22.92], [-10.05, -1.38, 22.78], [-12.03, -0.43, 7.24], [-2.01, -1.59, 6.56], [-10.02, 2.85, 8.69], [-12.02, 1.43, 8.8], [-12.02, -0.01, 10.8], [-2.0, -1.44, 10.76], [-10.02, 2.83, 12.78], [-12.02, 1.42, 12.78], [-12.02, 0.0, 14.79], [-2.0, -1.42, 14.79], [-10.02, 2.83, 16.79], [-12.02, 1.42, 16.79], [-12.05, -0.04, 18.7], [-1.95, -1.41, 18.82], [-9.96, 2.73, 20.73], [-12.02, 1.44, 20.6], [-12.01, 0.18, 22.64], [-9.98, 3.67, 22.97], [-8.02, -6.1, 7.24], [-6.01, -1.59, 6.56], [-6.01, -2.82, 8.69], [-8.02, -4.24, 8.8], [-8.01, -5.68, 10.8], [-6.01, -1.44, 10.76], [-6.01, -2.83, 12.78], [-8.01, -4.25, 12.78], [-8.01, -5.67, 14.79], [-6.01, -1.42, 14.79], [-6.01, -2.83, 16.79], [-8.01, -4.25, 16.79], [-8.07, -5.68, 18.75], [-5.98, -1.39, 18.78], [-6.04, -2.87, 20.69], [-8.09, -4.2, 20.67], [-8.11, -5.25, 22.85], [-6.1, -1.92, 22.93], [-8.02, -0.43, 7.24], [-6.01, 4.08, 6.56], [-6.01, 2.85, 8.69], [-8.02, 1.43, 8.8], [-8.01, -0.01, 10.8], [-6.01, 4.22, 10.76], [-6.01, 2.83, 12.78], [-8.01, 1.42, 12.78], [-8.01, 0.0, 14.79], [-18.03, -7.08, 14.79], [-6.01, 2.83, 16.79], [-8.01, 1.42, 16.79], [-7.99, -0.03, 18.74], [-18.0, -7.1, 18.83], [-5.98, 2.73, 20.78], [-7.96, 1.3, 20.78], [-7.88, -0.02, 22.88], [-6.0, 4.16, 22.78], [-4.01, -0.43, 7.24], [-14.03, -7.25, 6.56], [-14.02, -8.49, 8.69], [-4.01, 1.43, 8.8], [-4.01, -0.01, 10.8], [-14.02, -7.11, 10.76], [-14.03, -8.5, 12.78], [-4.01, 1.42, 12.78], [-4.01, 0.0, 14.79], [-14.03, -7.08, 14.79], [-14.03, -8.5, 16.79], [-4.01, 1.42, 16.79], [-3.97, 0.01, 18.82], [-14.04, -7.1, 18.82], [-14.04, -8.55, 20.8], [-3.98, 1.26, 20.99], [-4.0, -0.49, 22.95], [-14.0, -6.99, 22.72], [-8.02, 5.24, 7.24], [-10.02, -7.25, 6.56], [-10.02, -8.49, 8.69], [-12.02, -9.91, 8.8], [-8.01, 5.65, 10.8], [-10.02, -7.11, 10.76], [-10.02, -8.5, 12.78], [-12.02, -9.92, 12.78], [-12.02, -11.33, 14.79], [-10.02, -7.08, 14.79], [-10.02, -8.5, 16.79], [-12.02, -9.92, 16.79], [-19.99, -5.66, 18.81], [-10.08, -7.09, 18.8], [-10.05, -8.47, 20.81], [-12.03, -9.97, 20.93], [-8.17, 5.44, 22.9], [-10.02, -6.88, 22.7], [-13.32, -9.61, 33.76], [-11.39, -10.5, 30.99], [-7.4, 4.47, 28.36], [-18.15, -5.52, 25.43], [-5.0, 1.29, 33.76], [-3.06, 0.4, 30.99], [-3.12, -2.01, 27.9], [-2.02, -0.28, 25.54], [-7.16, 4.34, 33.76], [-5.22, 3.45, 30.99], [-5.0, 1.41, 27.89], [-3.89, 2.49, 24.13], [-6.54, -2.2, 33.76], [-4.61, -3.09, 30.99], [-12.44, 0.15, 28.14], [-10.22, 1.03, 25.0], [-8.7, 0.86, 33.76], [-6.76, -0.03, 30.99], [-6.47, -2.24, 28.37], [-5.91, -0.36, 25.56], [-2.84, -1.76, 33.76], [-8.92, 3.02, 30.99], [-8.69, 0.79, 28.06], [-7.6, 2.68, 24.95], [-10.24, -2.63, 33.76], [-8.3, -3.52, 30.99], [-8.22, -5.58, 28.0], [-5.87, -4.55, 25.05], [-12.4, 0.42, 33.76], [-10.46, -0.47, 30.99], [-10.41, -2.54, 27.97], [-8.37, -2.55, 25.04], [-11.78, -6.12, 33.76], [-9.85, -7.01, 30.99], [-9.74, -9.04, 27.76], [-15.99, -2.74, 24.38], [-13.94, -3.07, 33.76], [-12.0, -3.96, 30.99], [-12.05, -5.97, 27.96], [-10.09, -5.61, 25.53], [-8.08, -5.68, 33.76], [-14.16, -0.91, 30.99], [-14.21, -2.81, 27.87], [-12.13, -2.41, 24.82], [-15.48, -6.56, 33.76], [-13.54, -7.45, 30.99], [-13.4, -9.38, 27.67], [-11.94, -8.66, 24.15], [-17.64, -3.5, 33.76], [-15.7, -4.39, 30.99], [-15.76, -6.54, 28.0], [-14.1, -5.58, 25.49]], "relaxed_positions_A": [[-16.03, -6.1, 7.24], [-14.03, -1.59, 6.56], [-14.02, -2.82, 8.69], [-16.03, -4.24, 8.8], [-16.03, -5.68, 10.8], [-14.02, -1.44, 10.76], [-14.03, -2.83, 12.78], [-16.03, -4.25, 12.78], [-16.03, -5.67, 14.79], [-14.03, -1.42, 14.79], [-14.03, -2.83, 16.79], [-16.03, -4.25, 16.79], [-16.03, -5.66, 18.81], [-14.07, -1.4, 18.77], [-14.07, -2.73, 20.81], [-16.03, -4.2, 20.8], [-16.01, -5.44, 22.92], [-14.14, -1.25, 22.8], [-12.03, -6.1, 7.24], [-10.02, -1.59, 6.56], [-10.02, -2.82, 8.69], [-12.02, -4.24, 8.8], [-12.02, -5.68, 10.8], [-10.02, -1.44, 10.76], [-10.02, -2.83, 12.78], [-12.02, -4.25, 12.78], [-12.02, -5.67, 14.79], [-10.02, -1.42, 14.79], [-10.02, -2.83, 16.79], [-12.02, -4.25, 16.79], [-12.05, -5.64, 18.82], [-10.02, -1.39, 18.76], [-10.05, -2.75, 20.78], [-12.06, -4.15, 20.79], [-12.0, -5.37, 22.92], [-10.08, -1.31, 22.79], [-12.03, -0.43, 7.24], [-2.01, -1.59, 6.56], [-10.02, 2.85, 8.69], [-12.02, 1.43, 8.8], [-12.02, -0.01, 10.8], [-2.0, -1.44, 10.76], [-10.02, 2.83, 12.78], [-12.02, 1.42, 12.78], [-12.02, 0.0, 14.79], [-2.0, -1.42, 14.79], [-10.02, 2.83, 16.79], [-12.02, 1.42, 16.79], [-12.04, -0.04, 18.72], [-1.96, -1.41, 18.81], [-9.95, 2.73, 20.74], [-12.04, 1.45, 20.62], [-12.09, 0.13, 22.62], [-9.96, 3.72, 22.95], [-8.02, -6.1, 7.24], [-6.01, -1.59, 6.56], [-6.01, -2.82, 8.69], [-8.02, -4.24, 8.8], [-8.01, -5.68, 10.8], [-6.01, -1.44, 10.76], [-6.01, -2.83, 12.78], [-8.01, -4.25, 12.78], [-8.01, -5.67, 14.79], [-6.01, -1.42, 14.79], [-6.01, -2.83, 16.79], [-8.01, -4.25, 16.79], [-8.07, -5.68, 18.77], [-5.98, -1.4, 18.77], [-6.06, -2.87, 20.72], [-8.09, -4.21, 20.72], [-8.16, -5.33, 22.89], [-6.06, -1.86, 22.93], [-8.02, -0.43, 7.24], [-6.01, 4.08, 6.56], [-6.01, 2.85, 8.69], [-8.02, 1.43, 8.8], [-8.01, -0.01, 10.8], [-6.01, 4.22, 10.76], [-6.01, 2.83, 12.78], [-8.01, 1.42, 12.78], [-8.01, 0.0, 14.79], [-18.03, -7.08, 14.79], [-6.01, 2.83, 16.79], [-8.01, 1.42, 16.79], [-7.99, -0.02, 18.77], [-18.01, -7.11, 18.83], [-5.96, 2.76, 20.81], [-7.94, 1.33, 20.8], [-7.85, 0.01, 22.91], [-5.94, 4.26, 22.77], [-4.01, -0.43, 7.24], [-14.03, -7.25, 6.56], [-14.02, -8.49, 8.69], [-4.01, 1.43, 8.8], [-4.01, -0.01, 10.8], [-14.02, -7.11, 10.76], [-14.03, -8.5, 12.78], [-4.01, 1.42, 12.78], [-4.01, 0.0, 14.79], [-14.03, -7.08, 14.79], [-14.03, -8.5, 16.79], [-4.01, 1.42, 16.79], [-3.97, 0.0, 18.83], [-14.04, -7.1, 18.83], [-14.02, -8.54, 20.83], [-3.96, 1.28, 20.97], [-3.96, -0.4, 22.91], [-13.98, -7.0, 22.76], [-8.02, 5.24, 7.24], [-10.02, -7.25, 6.56], [-10.02, -8.49, 8.69], [-12.02, -9.91, 8.8], [-8.01, 5.65, 10.8], [-10.02, -7.11, 10.76], [-10.02, -8.5, 12.78], [-12.02, -9.92, 12.78], [-12.02, -11.33, 14.79], [-10.02, -7.08, 14.79], [-10.02, -8.5, 16.79], [-12.02, -9.92, 16.79], [-20.0, -5.66, 18.82], [-10.07, -7.09, 18.81], [-10.03, -8.48, 20.83], [-12.02, -9.96, 20.9], [-8.15, 5.54, 22.91], [-10.03, -7.0, 22.8], [-13.24, -9.9, 33.99], [-11.31, -10.79, 31.22], [-7.48, 4.23, 28.25], [-18.06, -5.59, 25.46], [-4.92, 1.0, 33.99], [-2.98, 0.11, 31.22], [-3.08, -2.17, 28.08], [-1.97, -0.42, 25.53], [-7.08, 4.05, 33.99], [-5.14, 3.16, 31.22], [-5.15, 1.34, 28.07], [-3.88, 2.5, 24.25], [-6.46, -2.49, 33.99], [-4.53, -3.38, 31.22], [-12.32, 0.03, 27.93], [-10.28, 1.09, 24.96], [-8.62, 0.56, 33.99], [-6.68, -0.33, 31.22], [-6.58, -2.52, 28.35], [-5.8, -0.39, 25.52], [-2.76, -2.05, 33.99], [-8.84, 2.73, 31.22], [-8.74, 0.48, 28.17], [-7.54, 2.64, 24.86], [-10.16, -2.92, 33.99], [-8.22, -3.81, 31.22], [-8.0, -5.78, 28.08], [-5.84, -4.46, 25.01], [-12.32, 0.13, 33.99], [-10.38, -0.76, 31.22], [-10.43, -2.89, 28.17], [-8.48, -2.56, 25.0], [-11.7, -6.41, 33.99], [-9.77, -7.3, 31.22], [-9.88, -9.17, 28.03], [-15.97, -2.6, 24.82], [-13.86, -3.36, 33.99], [-11.92, -4.25, 31.22], [-12.03, -6.33, 28.42], [-10.16, -5.5, 25.57], [-8.0, -5.98, 33.99], [-14.08, -1.2, 31.22], [-14.16, -3.13, 28.1], [-12.17, -2.38, 24.95], [-15.4, -6.85, 33.99], [-13.46, -7.74, 31.22], [-13.63, -9.51, 27.94], [-11.97, -8.61, 24.5], [-17.56, -3.8, 33.99], [-15.62, -4.69, 31.22], [-15.78, -6.82, 27.99], [-13.98, -5.61, 25.5]], "largest_force_eV_per_A": 0.058}, "notes_on_the_results": {"warnings": ["The joined cell has rearranged, moving an atom of La in La by 2.6 Å, and another search could end elsewhere.", "Alone, the slab of La has rearranged, moving an atom of La by 2.0 Å. Its bare levels are that slab's, and the work is measured against it.", "In the joined cell, through much of the slab of La, some distances between neighbours have changed by about 0.3 Å beyond any strain, so it may no longer have the structure that is named."]}, "run_times": ["structure search with the learned potential PET-MAD and D3 (178 atoms): 711 s on 16 vCPUs (AMD EPYC).", "r²SCAN+rVV10 potentials and edges of a bulk crystal in our DFT code (2 atoms): 4 s on 16 vCPUs (AMD EPYC).", "HSE06 band edges of a bulk crystal in our DFT code (2 atoms): 6 s on 16 vCPUs (AMD EPYC).", "r²SCAN+rVV10 relaxation of a slab in our DFT code, 4 runs (52 to 178 atoms): 1,720 to 4,565 s each on 16 vCPUs (AMD EPYC, Intel Xeon).", "r²SCAN+rVV10 single point of a slab in our DFT code (178 atoms): 765 s on 60 vCPUs (Intel Xeon).", "r²SCAN+rVV10 relaxation of a slab in our DFT code (126 atoms): 62 s on 16 vCPUs (AMD EPYC).", "r²SCAN+rVV10 single point of a slab in our DFT code (126 atoms): 154 s on 16 vCPUs (AMD EPYC).", "r²SCAN+rVV10 single point of a slab in our DFT code (52 atoms): 210 s on 16 vCPUs (AMD EPYC)."]}